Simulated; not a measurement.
{"formula": "TiPdZn", "space_group": "P6_3/mmc", "property": "plasma frequency and Fermi velocity", "method": {"name": "r²SCAN", "program": "The DFT code and BoltzTraP2 26.3.1", "known_error": "In our tests on 28 metals, its plasma frequencies missed the measured ones by 13% in the median and were mostly too high, most of all in the magnets Fe and FeSn, at 1.7 and 2.6 times the measured."}, "notes": ["BoltzTraP2 interpolated the bands from 1408 irreducible k-points. The sums over the Fermi surface are at 300 K, without spin–orbit coupling, averaged over magnetic domains. The plasma frequency is Drude's, unscreened. All electrons are taken to have one mean free path λ, which isn't calculated. Correlations that make electrons heavier are left out.", "These are the figures of the magnetic order that is given, and can change much with that order."], "caution": "The crystal's structure or ground state is in some doubt; see the notes after the results.", "values": {"plasma_frequency_eV": 3.61, "rms_fermi_velocity_1e5_m_per_s": 4.0, "resistivity_times_mean_free_path_1e-16_ohm_m2": 16.0, "lowest_plasma_frequency_eV": 3.29, "highest_plasma_frequency_eV": 3.76, "resistivity_times_mean_free_path_along_best_axis_1e-16_ohm_m2": 14.3, "resistivity_times_mean_free_path_along_worst_axis_1e-16_ohm_m2": 21.1}, "structure": {"cell": {"a": 4.415, "c": 5.241}, "sites": [["Ti", "2a", 0, 0, 0], ["Pd", "2c", "1/3", "2/3", 0.25], ["Zn", "2d", "1/3", "2/3", 0.75]], "relaxed_in": "r²SCAN", "starting_structure": "a guess, made by putting other elements into another crystal's structure, and relaxing or resizing it with learned potentials"}, "ground_state": {"method": "r²SCAN", "program": "dft", "energy_above_hull_meV_per_atom": 0, "magnetic_order": "antiferromagnetic"}, "notes_on_the_results": {"notes": ["The plasma frequency is 3.76 eV in the ab plane and 3.29 along c, with a root mean square of 3.61. On their own k-mesh, these sums have 0.46 states per eV and atom at the Fermi level.", "The resistivity times λ is 14.3 × 10⁻¹⁶ Ω m² in the ab plane and 21.1 along c, with a harmonic mean of 16.0.", "The remaining notes are on the crystal's structure and ground state.", "Learned potentials relaxed some other structures of this formula and put them higher, and DFT didn't calculate them, so one may still be lower.", "Only some starts reach its moments, and DFT often gives such a metal moments that the real one lacks, so this one's may not be real.", "In its magnetic order, a distortion shifts atoms by up to 0.02 Å, which is averaged out in the structure that is given."]}, "run_times": {"this_property": ["r²SCAN single point with band energies, 9 runs (12 atoms, 864 k-points, spin-polarised): from 74 s (bands at 78 k-points) to 2.6 min (bands at 469 k-points) on 16 vCPUs (AMD EPYC), summing to 16 min.", "BoltzTraP2, band interpolation and Boltzmann transport, 4 runs (12 atoms): from 4 s (14 bands, 200 irreducible k-points) to 15 s (16 bands, 1,408 irreducible k-points) on 4 vCPUs (AMD EPYC), summing to 30 s.", "Together these used 4.4 vCPU-hours."]}}